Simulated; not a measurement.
{"series": "Adsorption of the compounds MEt3 on hydroxylated α-Al₂O₃(0001), with 15.3 bridging OH per nm²", "what_changes": "the central atom M", "about": "These values are gathered from the members' own records, and the series may have further members that aren't given here. A pair of members is compared in the methods that have both. The methods disagree on it if two put it in opposite orders, each by more than any stated margin, and it's otherwise too close to tell if one is within that margin. Signs are counted likewise. A percentage is null where the mean size is within the margin. Agreement between methods doesn't show that they're right.", "quantities": [{"quantity": "adsorption energy, in eV", "methods_and_checks": ["Plane-wave PAW DFT, with one adsorbate in a periodic slab's cell. A learned potential proposed the poses, r²SCAN+rVV10 relaxed the best, and the other functionals took its lowest structure, which they relaxed again on metals and left as it was elsewhere, so another form may be lower in them. Each value is for the lowest structure found in which the adsorbate stays whole, counted from the clean slab and the free adsorbate, and is negative for binding. A member that reacted in every start, or in effect in its lowest structure, is missing. Reactions weren't searched for and no barrier was calculated, so a member with no remark on a lower product may be only metastable too. Members can also differ in their cell, as each one's coverage shows, and unlike surfaces in their slab's thickness and in how fully they're ended."], "members": [{"member": "BEt3", "note": "0.7 per nm²; no bond to the surface; its class is unchecked against measurements", "r²SCAN+rVV10": -0.75, "rev-vdW-DF2": -0.65, "RPBE-D3": -0.78, "HSE06-D3": -0.8, "ωB97M-V": -0.81}, {"member": "AlEt3", "note": "0.7 per nm²; Al bonded to the surface's O at 1.94 Å; counted from the monomer, though its vapour can be largely dimers; its class is unchecked against measurements", "r²SCAN+rVV10": -1.82, "rev-vdW-DF2": -1.55, "RPBE-D3": -1.63, "HSE06-D3": -1.9, "ωB97M-V": -1.86}, {"member": "PEt3", "note": "0.7 per nm²; no bond to the surface; its class is unchecked against measurements", "r²SCAN+rVV10": -0.77, "rev-vdW-DF2": -0.7, "RPBE-D3": -0.8, "HSE06-D3": -0.88, "ωB97M-V": -0.81}, {"member": "GaEt3", "note": "0.7 per nm²; Ga bonded to the surface's O at 2.13 Å; its class is unchecked against measurements", "r²SCAN+rVV10": -1.29, "rev-vdW-DF2": -1.05, "RPBE-D3": -1.14, "HSE06-D3": -1.35, "ωB97M-V": -1.33}, {"member": "AsEt3", "note": "0.7 per nm²; no bond to the surface; its class is unchecked against measurements", "r²SCAN+rVV10": -0.72, "rev-vdW-DF2": -0.64, "RPBE-D3": -0.75, "HSE06-D3": -0.86, "ωB97M-V": -0.77}, {"member": "InEt3", "note": "0.7 per nm²; In bonded to the surface's O at 2.34 Å; its class is unchecked against measurements", "r²SCAN+rVV10": -1.42, "rev-vdW-DF2": -1.17, "RPBE-D3": -1.27, "HSE06-D3": -1.51, "ωB97M-V": -1.48}, {"member": "SbEt3", "note": "0.7 per nm²; no bond to the surface; its class is unchecked against measurements", "r²SCAN+rVV10": -0.71, "rev-vdW-DF2": -0.62, "RPBE-D3": -0.75, "HSE06-D3": -0.88, "ωB97M-V": -0.77}], "agreement": {"margin": 0.05, "all methods": {"on_each_member's_sign": {"agree": 7, "disagree": 0}, "on_each_pair's_order": {"agree": 15, "disagree": 0, "too_close_to_tell": 6}}, "rev-vdW-DF2 against r²SCAN+rVV10": {"on_each_member's_sign": {"agree": 7, "disagree": 0}, "on_each_pair's_order": {"agree": 16, "disagree": 0, "too_close_to_tell": 5}, "mean_difference": 0.157, "mean_absolute_difference_as_percent_of_the_mean_size": 14.7, "mean_absolute_difference_in_changes_between_members_as_percent_of_their_mean_size": 20.7}, "RPBE-D3 against r²SCAN+rVV10": {"on_each_member's_sign": {"agree": 7, "disagree": 0}, "on_each_pair's_order": {"agree": 15, "disagree": 0, "too_close_to_tell": 6}, "mean_difference": 0.0514, "mean_absolute_difference_as_percent_of_the_mean_size": 8.3, "mean_absolute_difference_in_changes_between_members_as_percent_of_their_mean_size": 23.3}, "HSE06-D3 against r²SCAN+rVV10": {"on_each_member's_sign": {"agree": 7, "disagree": 0}, "on_each_pair's_order": {"agree": 15, "disagree": 0, "too_close_to_tell": 6}, "mean_difference": -0.1, "mean_absolute_difference_as_percent_of_the_mean_size": 9.4, "mean_absolute_difference_in_changes_between_members_as_percent_of_their_mean_size": 10.4}, "ωB97M-V against r²SCAN+rVV10": {"on_each_member's_sign": {"agree": 7, "disagree": 0}, "on_each_pair's_order": {"agree": 15, "disagree": 0, "too_close_to_tell": 6}, "mean_difference": -0.05, "mean_absolute_difference_as_percent_of_the_mean_size": 4.7, "mean_absolute_difference_in_changes_between_members_as_percent_of_their_mean_size": 2.3}}}]}